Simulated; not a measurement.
{"formula": "PbZr3O8", "space_group": "I-42m", "property": "phonon spectrum", "method": {"name": "harmonic phonons by finite displacements in r²SCAN", "program": "The DFT code for the forces and phonopy 4.13 for the interpolation, with our own scripts for the force constants and sums", "known_error": "In our tests of r²SCAN on insulators without moments, the highest optical frequency at Γ, without any longitudinal shift, was typically 1.3% from the measured one (91 crystals) and the entropy at 298 K 1.2% (62), with nine in ten within about 6 and 4%, but one soft polar mode was 30% too low."}, "notes": ["The force constants are from frozen waves at 4 distinct wavevectors, on a superlattice that is at least 10 Å across.", "The LO–TO splitting is from Born charges and ε∞ found by perturbation theory with r²SCAN.", "The optical frequencies at Γ are without the shift of the longitudinal modes.", "The sums over the modes are given whether or not the crystal survives to each temperature, and leave out anharmonicity and thermal expansion.", "An instability between the calculated wavevectors could be missed, as could a weak one to a uniform strain.", "The Debye temperature is that of a Debye spectrum with the same mean frequency, and can lie far from the usual one, which rests on the sound waves.", "The dispersion's lines are in the reciprocal axes of the conventional cell, and run from Γ up to the wave that doubles the primitive cell. A point with * is interpolated, which is least sure for the lowest branches, and can make a real mode imaginary. At ζ = 0 the longitudinal modes have their shift for that direction.", "Wavevectors q are in the reciprocal axes of the conventional cell.", "The vibrations are calculated without spin–orbit coupling, which can shift them with such heavy atoms.", "The remaining notes are on the crystal's structure and ground state.", "The gap in r²SCAN is typically 20 to 30% too narrow, by our tests."], "values": {"has_imaginary_modes": false, "highest_frequency_cm-1": 704, "optical_frequencies_at_gamma_cm-1": [49, 73, 73, 114, 122, 129, 129, 202, 211, 211, 240, 240, 251, 270, 281, 312, 342, 370, 370, 416, 416, 454, 454, 486, 486, 555, 560, 601, 621, 653, 653, 671, 685], "highest_longitudinal_frequency_at_gamma_cm-1": 702, "frequencies_at_zone_boundary_cm-1": {"q = (0, 0, 1)": [21, 21, 61, 68, 68, 107, 125, 125, 175, 175, 178, 178, 199, 199, 199, 240, 241, 251, 373, 373, 403, 403, 447, 447, 453, 473, 520, 520, 545, 587, 609, 618, 654, 654, 683, 692], "q = (1/2, 0, 1/2)": [40, 80, 92, 112, 137, 146, 169, 171, 184, 187, 209, 210, 213, 228, 233, 242, 280, 313, 326, 348, 350, 382, 383, 424, 485, 500, 504, 513, 546, 548, 608, 625, 663, 680, 685, 701], "q = (1/2, 1/2, 0)": [82, 88, 98, 108, 115, 138, 149, 154, 216, 228, 230, 238, 250, 263, 272, 272, 284, 316, 319, 341, 367, 373, 417, 428, 490, 492, 523, 531, 540, 542, 579, 585, 644, 677, 683, 687]}, "dispersion_cm-1": {"(ζ, 0, 0)": {"ζ = 0": [0, 0, 0, 49, 73, 114, 120, 122, 129, 189, 202, 211, 231, 240, 242, 251, 270, 281, 312, 342, 370, 373, 416, 447, 454, 460, 486, 555, 560, 601, 621, 652, 653, 671, 685, 702], "ζ = 1/2*": [38, 83, 84, 94, 143, 145, 170, 179, 191, 196, 203, 207, 211, 214, 237, 238, 276, 316, 322, 329, 348, 379, 429, 454, 462, 463, 506, 526, 540, 554, 607, 625, 662, 681, 685, 703], "ζ = 1": [21, 21, 61, 68, 68, 107, 125, 125, 175, 175, 178, 178, 199, 199, 199, 240, 241, 251, 373, 373, 403, 403, 447, 447, 453, 473, 520, 520, 545, 587, 609, 618, 654, 654, 683, 692]}, "(ζ, ζ, 0)": {"ζ = 0": [0, 0, 0, 49, 73, 114, 120, 122, 129, 189, 202, 211, 231, 240, 242, 251, 270, 281, 312, 342, 370, 373, 416, 447, 454, 460, 486, 555, 560, 601, 621, 652, 653, 671, 685, 702], "ζ = 1/4*": [62, 63, 88, 120, 123, 136, 149, 157, 171, 195, 218, 224, 231, 238, 245, 263, 274, 285, 316, 341, 356, 384, 416, 434, 464, 477, 500, 539, 552, 553, 611, 627, 655, 679, 686, 698], "ζ = 1/2": [82, 88, 98, 108, 115, 138, 149, 154, 216, 228, 230, 238, 250, 263, 272, 272, 284, 316, 319, 341, 367, 373, 417, 428, 490, 492, 523, 531, 540, 542, 579, 585, 644, 677, 683, 687]}, "(0, 0, ζ)": {"ζ = 0": [0, 0, 0, 57, 73, 73, 114, 122, 129, 129, 202, 211, 211, 240, 240, 260, 277, 281, 312, 370, 370, 416, 416, 454, 454, 486, 486, 549, 560, 601, 612, 621, 653, 653, 671, 685], "ζ = 1/2*": [19, 19, 56, 70, 70, 101, 108, 128, 128, 150, 191, 191, 214, 225, 225, 244, 264, 269, 369, 369, 369, 409, 409, 447, 447, 507, 507, 528, 552, 595, 610, 618, 653, 653, 678, 689], "ζ = 1": [21, 21, 61, 68, 68, 107, 125, 125, 175, 175, 178, 178, 199, 199, 199, 240, 241, 251, 373, 373, 403, 403, 447, 447, 453, 473, 520, 520, 545, 587, 609, 618, 654, 654, 683, 692]}}, "density_of_states": {"bin_width_cm-1": 40, "percent_of_modes": [1, 4, 7, 9, 6, 12, 8, 3, 6, 6, 4, 3, 6, 7, 2, 4, 5, 6]}, "mean_frequency_cm-1": 347, "mean_frequency_by_element_cm-1": {"Pb": 131, "Zr": 208, "O": 427}, "debye_temperature_of_the_mean_frequency_K": 666, "widest_gap_cm-1": 0, "zero_point_energy_meV_per_atom": 64.6, "vibrational_free_energy_meV_per_atom": {"50 K": 64, "100 K": 63, "200 K": 53, "298 K": 36, "600 K": -54, "1000 K": -228}, "vibrational_entropy_J_per_K_mol_atoms": {"50 K": 1.5, "100 K": 5.3, "200 K": 13.4, "298 K": 20.3, "600 K": 35.4, "1000 K": 47.6}, "isochoric_heat_capacity_J_per_K_mol_atoms": {"50 K": 3.1, "100 K": 8.2, "200 K": 15.4, "298 K": 19.3, "600 K": 23.2, "1000 K": 24.3}, "isochoric_specific_heat_at_298_K_J_per_g_K": 0.38, "mean_on_site_force_constant_N_per_m": {"Pb": 357, "Zr": 299, "O": 201}, "rms_displacement_along_one_axis_at_298_K_Å": {"Pb": 0.077, "Zr": 0.069, "O": 0.092}, "rms_displacement_along_one_axis_at_0_K_Å": {"Pb": 0.03, "Zr": 0.034, "O": 0.058}, "rms_displacement_by_axis_at_298_K_Å": {"Pb": {"c": 0.091, "perpendicular to c": 0.068}, "Zr": {"c": 0.066, "perpendicular to c": 0.07}, "O": {"c": 0.076, "perpendicular to c": 0.099}}}, "structure": {"cell": {"a": 5.143, "c": 10.653}, "sites": [["Pb", "2a", 0, 0, 0], ["Zr", "2b", 0, 0, 0.5], ["Zr", "4d", 0, 0.5, 0.25], ["O", "8i", 0.2284, 0.2284, 0.3429], ["O", "8i", 0.2474, 0.2474, 0.0982]], "relaxed_in": "r²SCAN", "starting_structure": "a guess, made by putting other elements into another crystal's structure, and relaxing or resizing it with learned potentials"}, "ground_state": {"method": "r²SCAN", "program": "dft", "energy_above_hull_meV_per_atom": 45, "magnetic_order": "none"}, "notes_on_the_results": {"notes": ["The zone's boundary is listed only where a wave doubles the cell. The softest mode there has 37% of its kinetic energy on O, 35% on Pb and 28% on Zr, and moves the atoms mostly perpendicular to c. O moves furthest.", "The spectrum has no gap wider than 6 cm⁻¹."]}, "run_times": {"this_property": ["r²SCAN single point, 15 runs (12 atoms, 128 k-points): 15 to 24 s each on 4 vCPUs (AMD EPYC), summing to 4.6 min.", "r²SCAN single point, 36 runs (24 atoms, 64 k-points): 9 to 21 s each on 16 vCPUs (AMD EPYC), summing to 9.1 min.", "r²SCAN DFPT permittivity and Born charges with their ground state (12 atoms, 147 k-points, further k-points of its own for the field's response): 9 s on 16 vCPUs (AMD EPYC).", "phonopy, phonon spectrum and thermal properties from given force constants (12 atoms): 5 s on 4 vCPUs (AMD EPYC).", "phonopy, phonon density of states from given force constants (12 atoms): 4 s on 4 vCPUs (AMD EPYC).", "phonopy, phonon dispersion from given force constants (12 atoms): 2 s on 4 vCPUs (AMD EPYC).", "Together these used 2.8 vCPU-hours."]}}